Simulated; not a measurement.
{"series": "Adsorption of the compounds MMe3 on β-Si₃N₄(0001) with 6.0 F and 6.0 NH per nm²", "what_changes": "the central atom M", "about": "These values are gathered from the members' own records, and the series may have further members that aren't given here. A pair of members is compared in the methods that have both. The methods disagree on it if two put it in opposite orders, each by more than any stated margin, and it's otherwise too close to tell if one is within that margin. Signs are counted likewise. A percentage is null where the mean size is within the margin. Agreement between methods doesn't show that they're right.", "quantities": [{"quantity": "adsorption energy, in eV", "methods_and_checks": ["Plane-wave PAW DFT, with one adsorbate in a periodic slab's cell. A learned potential proposed the poses, r²SCAN+rVV10 relaxed the best, and the other functionals took its lowest structure, which they relaxed again on metals and left as it was elsewhere, so another form may be lower in them. Each value is for the lowest structure found in which the adsorbate stays whole, counted from the clean slab and the free adsorbate, and is negative for binding. A member that reacted in every start, or in effect in its lowest structure, is missing. Reactions weren't searched for and no barrier was calculated, so a member with no remark on a lower product may be only metastable too. Members can also differ in their cell, as each one's coverage shows, and unlike surfaces in their slab's thickness and in how fully they're ended."], "members": [{"member": "AlMe3", "note": "0.7 per nm²; Al bonded to the surface's F at 2.06 Å; counted from the monomer, though its vapour can be largely dimers; the search also met a lower product of a reaction, at -0.95 eV in r²SCAN+rVV10; its class is unchecked against measurements", "r²SCAN+rVV10": -0.73, "rev-vdW-DF2": -0.59, "RPBE-D3": -0.58, "HSE06-D3": -0.76, "ωB97M-V": -0.74}, {"member": "GaMe3", "note": "0.7 per nm²; Ga partly bonded to the surface's F at 2.35 Å; its class is unchecked against measurements", "r²SCAN+rVV10": -0.56, "rev-vdW-DF2": -0.44, "RPBE-D3": -0.46, "HSE06-D3": -0.59, "ωB97M-V": -0.57}, {"member": "InMe3", "note": "0.7 per nm²; In partly bonded to the surface's F at 2.49 Å; its class is unchecked against measurements", "r²SCAN+rVV10": -0.59, "rev-vdW-DF2": -0.45, "RPBE-D3": -0.47, "HSE06-D3": -0.64, "ωB97M-V": -0.6}], "agreement": {"margin": 0.05, "all methods": {"on_each_member's_sign": {"agree": 3, "disagree": 0}, "on_each_pair's_order": {"agree": 2, "disagree": 0, "too_close_to_tell": 1}}, "rev-vdW-DF2 against r²SCAN+rVV10": {"on_each_member's_sign": {"agree": 3, "disagree": 0}, "on_each_pair's_order": {"agree": 2, "disagree": 0, "too_close_to_tell": 1}, "mean_difference": 0.133, "mean_absolute_difference_as_percent_of_the_mean_size": 21.3, "mean_absolute_difference_in_changes_between_members_as_percent_of_their_mean_size": 11.8}, "RPBE-D3 against r²SCAN+rVV10": {"on_each_member's_sign": {"agree": 3, "disagree": 0}, "on_each_pair's_order": {"agree": 2, "disagree": 0, "too_close_to_tell": 1}, "mean_difference": 0.123, "mean_absolute_difference_as_percent_of_the_mean_size": 19.7, "mean_absolute_difference_in_changes_between_members_as_percent_of_their_mean_size": 29.4}, "HSE06-D3 against r²SCAN+rVV10": {"on_each_member's_sign": {"agree": 3, "disagree": 0}, "on_each_pair's_order": {"agree": 2, "disagree": 0, "too_close_to_tell": 1}, "mean_difference": -0.0367, "mean_absolute_difference_as_percent_of_the_mean_size": 5.9, "mean_absolute_difference_in_changes_between_members_as_percent_of_their_mean_size": 11.8}, "ωB97M-V against r²SCAN+rVV10": {"on_each_member's_sign": {"agree": 3, "disagree": 0}, "on_each_pair's_order": {"agree": 2, "disagree": 0, "too_close_to_tell": 1}, "mean_difference": -0.01, "mean_absolute_difference_as_percent_of_the_mean_size": 1.6, "mean_absolute_difference_in_changes_between_members_as_percent_of_their_mean_size": 0.0}}}]}